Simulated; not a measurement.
{"formula": "Gd11Y5O24", "space_group": "C2", "property": "phonon spectrum", "method": {"name": "harmonic phonons by finite displacements in r²SCAN", "program": "The DFT code for the forces and phonopy 4.13 for the interpolation, with our own scripts for the force constants and sums", "known_error": "In our tests of r²SCAN on magnetic insulators, mostly with a U, the highest optical frequency at Γ, without any longitudinal shift, was typically 1% from the measured one and at worst 35% (17 crystals), and the entropy, which lacks the spins' part, up to 22% too low (4)."}, "notes": ["The force constants are from frozen waves at 6 distinct wavevectors, on a superlattice that is at least 18 Å across.", "The LO–TO splitting is from Born charges and ε∞ found by perturbation theory with PBEsol, on the crystal as relaxed in PBEsol, so the longitudinal modes and the highest frequency are less sure than the rest.", "The optical frequencies at Γ are without the shift of the longitudinal modes.", "The sums over the modes are given whether or not the crystal survives to each temperature, and leave out anharmonicity, thermal expansion and the spins' part.", "The forces are those of its calculated ferrimagnetic order at 0 K.", "An instability between the calculated wavevectors could be missed, as could a weak one to a uniform strain.", "The Debye temperature is that of a Debye spectrum with the same mean frequency, and can lie far from the usual one, which rests on the sound waves.", "The dispersion's lines are in the reciprocal axes of the conventional cell, and run from Γ up to the wave that doubles the primitive cell. A point with * is interpolated, which is least sure for the lowest branches, and can make a real mode imaginary. At ζ = 0 the longitudinal modes have their shift for that direction. Only the lowest and the highest modes are listed, and … stands for the rest.", "Wavevectors q are in the reciprocal axes of the conventional cell.", "The remaining notes are on the crystal's structure and ground state.", "The gap in r²SCAN is typically 20 to 30% too narrow, by our tests.", "r²SCAN can choose the wrong magnetic order, or give one to a crystal that really has none."], "structure": {"cell": {"a": 15.182, "b": 10.738, "c": 10.741, "beta": 134.95}, "sites": [["Gd", "2a", 0, -0.0003, 0], ["Gd", "2a", 0, 0.5, 0], ["Gd", "2b", 0, 0.4355, 0.5], ["Gd", "4c", 0.2173, 0.9673, 0.4679], ["Gd", "4c", 0.2181, 0.4677, 0.9682], ["Gd", "4c", 0.2495, 0.217, 0.7171], ["Gd", "4c", 0.2498, 0.7182, 0.7816], ["Y", "2b", 0, 0.9346, 0.5], ["Y", "4c", 0.0005, 0.217, 0.7499], ["Y", "4c", -0.0002, 0.7181, 0.2502], ["O", "4c", 0.0962, 0.0871, 0.4871], ["O", "4c", 0.0976, 0.3463, 0.9868], ["O", "4c", 0.0978, 0.5892, 0.7084], ["O", "4c", 0.0978, 0.8463, 0.2086], ["O", "4c", 0.1279, 0.8588, 0.7786], ["O", "4c", 0.1288, 0.0783, 0.9769], ["O", "4c", 0.1287, 0.3563, 0.4761], ["O", "4c", 0.1288, 0.5782, 0.2814], ["O", "4c", 0.1375, 0.816, 0.5175], ["O", "4c", 0.1394, 0.6204, 0.0179], ["O", "4c", 0.1396, 0.1202, 0.2616], ["O", "4c", 0.1396, 0.3155, 0.7608]], "relaxed_in": "r²SCAN", "starting_structure": "a guess, made by putting other elements into another crystal's structure, and relaxing or resizing it with learned potentials"}, "values": {"has_imaginary_modes": false, "highest_frequency_cm-1": 587, "optical_frequencies_at_gamma_cm-1": [95, 95, 96, 98, 98, 99, 99, 101, 103, 104, 104, 108, 120, 130, 130, 130, 131, 133, 134, 134, 135, 144, 144, 145, 148, 150, 153, 166, 167, 170, 176, 180, 181, 183, 187, 195, 202, 211, 212, 214, 217, 218, 246, 249, 251, 273, 273, 274, 292, 297, 299, 300, 300, 301, 303, 307, 308, 308, 310, 311, 312, 314, 315, 327, 328, 329, 333, 334, 334, 334, 336, 340, 340, 342, 343, 357, 358, 360, 360, 361, 370, 371, 373, 375, 378, 387, 389, 389, 398, 410, 411, 412, 415, 431, 432, 433, 440, 442, 442, 454, 455, 457, 497, 509, 510, 511, 541, 542, 542, 548, 556, 557, 569, 570, 572, 572, 573], "highest_longitudinal_frequency_at_gamma_cm-1": 581, "frequencies_at_zone_boundary_cm-1": {"q = (0, 0, 1/2)": [56, 58, 68, 69, 83, 86, 96, 98, 100, 100, 103, 104, 111, 112, 115, 116, 120, 120, 124, 127, 128, 129, 131, 133, 138, 140, 144, 145, 151, 155, 156, 158, 170, 174, 181, 181, 185, 193, 199, 213, 216, 222, 224, 228, 228, 232, 238, 242, 274, 275, 283, 284, 286, 288, 290, 292, 294, 294, 304, 305, 307, 308, 309, 310, 320, 320, 327, 327, 330, 333, 337, 339, 340, 341, 352, 352, 354, 355, 360, 361, 364, 364, 371, 372, 374, 375, 384, 384, 385, 386, 391, 392, 413, 415, 427, 428, 437, 438, 438, 441, 448, 450, 451, 452, 505, 506, 515, 516, 532, 534, 545, 545, 554, 555, 560, 561, 576, 576, 584, 586], "q = (1/2, 1/2, 0)": [56, 57, 68, 69, 83, 85, 95, 97, 100, 102, 103, 104, 111, 112, 113, 116, 120, 121, 124, 125, 128, 130, 133, 134, 137, 139, 144, 146, 151, 152, 155, 158, 170, 174, 180, 183, 187, 190, 202, 208, 218, 220, 226, 228, 230, 232, 238, 243, 273, 274, 284, 284, 287, 288, 290, 291, 294, 294, 303, 305, 307, 308, 310, 310, 320, 321, 327, 328, 330, 332, 338, 339, 340, 341, 351, 352, 354, 355, 360, 361, 365, 367, 371, 372, 374, 375, 382, 384, 385, 387, 390, 393, 413, 414, 428, 428, 436, 437, 439, 441, 447, 450, 451, 454, 506, 506, 515, 516, 532, 533, 546, 547, 554, 555, 560, 560, 576, 578, 583, 584], "q = (1/2, 1/2, 1/2)": [56, 57, 68, 69, 83, 85, 95, 97, 99, 102, 104, 106, 111, 112, 113, 114, 121, 122, 124, 126, 127, 129, 132, 134, 137, 138, 141, 142, 152, 152, 157, 161, 172, 176, 181, 185, 187, 189, 199, 210, 217, 219, 224, 226, 230, 233, 240, 242, 274, 274, 283, 284, 287, 287, 290, 290, 294, 296, 304, 306, 306, 308, 310, 311, 319, 321, 326, 328, 332, 332, 338, 339, 340, 340, 352, 353, 354, 356, 359, 361, 366, 366, 372, 373, 374, 375, 382, 384, 385, 386, 390, 391, 413, 415, 427, 428, 437, 437, 440, 440, 447, 449, 451, 453, 505, 506, 516, 516, 532, 533, 546, 546, 554, 554, 561, 561, 576, 576, 584, 585], "q = (1, 0, 1/2)": [56, 57, 68, 69, 83, 84, 96, 97, 100, 100, 103, 105, 111, 113, 114, 117, 120, 124, 124, 126, 127, 129, 132, 132, 137, 139, 140, 145, 151, 154, 155, 162, 170, 173, 180, 182, 187, 196, 200, 206, 217, 218, 226, 227, 232, 235, 237, 241, 274, 275, 283, 283, 287, 288, 291, 291, 294, 295, 303, 304, 305, 306, 311, 311, 319, 320, 327, 327, 330, 331, 338, 339, 340, 341, 351, 354, 354, 356, 360, 361, 365, 366, 371, 371, 373, 375, 383, 383, 387, 387, 391, 391, 412, 414, 428, 428, 437, 438, 439, 441, 447, 449, 452, 452, 506, 506, 516, 516, 533, 533, 545, 545, 555, 555, 560, 561, 576, 576, 583, 585], "q = (1, 0, 0)": [77, 78, 80, 81, 82, 91, 91, 92, 92, 94, 96, 96, 100, 100, 102, 108, 109, 113, 115, 115, 136, 140, 140, 142, 142, 149, 150, 152, 155, 155, 163, 167, 168, 170, 177, 182, 186, 195, 199, 207, 207, 211, 220, 225, 229, 238, 242, 244, 264, 271, 273, 276, 278, 278, 285, 287, 287, 299, 301, 301, 303, 305, 313, 314, 315, 318, 318, 329, 329, 329, 340, 341, 342, 348, 349, 350, 353, 354, 354, 364, 368, 371, 371, 375, 376, 377, 386, 387, 388, 398, 400, 401, 403, 403, 426, 427, 440, 441, 442, 444, 444, 445, 454, 457, 501, 501, 502, 537, 541, 541, 542, 548, 548, 549, 565, 567, 567, 585, 586, 587]}, "dispersion_cm-1": {"(ζ, 0, 0)": {"ζ = 0": [0, 0, 0, 95, 95, 96, 98, 98, 99, 99, 101, 103, 104, 104, 108, 120, 130, "…", 570, 572, 572, 573, 579], "ζ = 1/2*": [47, 48, 83, 86, 87, 89, 92, 94, 94, 96, 102, 104, 104, 107, 112, "…", 569, 570, 578, 584, 585], "ζ = 1": [77, 78, 80, 81, 82, 91, 91, 92, 92, 94, 96, 96, 100, 100, 102, 108, "…", 567, 567, 585, 586, 587]}, "(0, ζ, 0)": {"ζ = 0": [0, 0, 0, 95, 95, 96, 98, 98, 99, 99, 101, 103, 104, 104, 108, 120, 130, "…", 570, 572, 572, 573, 578], "ζ = 1/2*": [47, 48, 83, 86, 87, 88, 92, 94, 94, 97, 103, 103, 105, 107, 111, "…", 570, 570, 580, 583, 584], "ζ = 1": [77, 78, 80, 81, 82, 91, 91, 92, 92, 94, 96, 96, 100, 100, 102, 108, "…", 567, 567, 585, 586, 587]}, "(0, 0, ζ)": {"ζ = 0": [0, 0, 0, 95, 95, 96, 98, 98, 99, 99, 101, 103, 104, 104, 108, 120, 130, "…", 570, 572, 572, 573, 581], "ζ = 1/4*": [31, 34, 60, 79, 89, 91, 93, 95, 99, 103, 104, 107, 109, 111, 113, "…", 565, 572, 577, 580, 584], "ζ = 1/2": [56, 58, 68, 69, 83, 86, 96, 98, 99, 100, 103, 104, 111, 112, 115, "…", 561, 576, 576, 584, 586]}}, "density_of_states": {"bin_width_cm-1": 40, "percent_of_modes": [0, 3, 11, 11, 7, 6, 3, 13, 11, 10, 5, 5, 3, 6, 5]}, "mean_frequency_cm-1": 297, "mean_frequency_by_element_cm-1": {"Gd": 146, "Y": 191, "O": 389}, "debye_temperature_of_the_mean_frequency_K": 570, "widest_gap_cm-1": 40, "branch_groups": [{"branches": 48, "range_cm-1": [0, 251], "kinetic_energy_percent": {"Gd": 66, "Y": 28}}, {"branches": 56, "range_cm-1": [264, 457], "kinetic_energy_percent": {"O": 96}}, {"branches": 16, "range_cm-1": [497, 587], "kinetic_energy_percent": {"O": 96}}], "zero_point_energy_meV_per_atom": 55.3, "vibrational_free_energy_meV_per_atom": {"50 K": 55, "100 K": 53, "200 K": 43, "298 K": 24, "600 K": -72, "1000 K": -257}, "vibrational_entropy_J_per_K_mol_atoms": {"50 K": 1.5, "100 K": 5.6, "200 K": 14.6, "298 K": 22.2, "600 K": 37.9, "1000 K": 50.2}, "isochoric_heat_capacity_J_per_K_mol_atoms": {"50 K": 3.4, "100 K": 9.0, "200 K": 17.0, "298 K": 20.6, "600 K": 23.7, "1000 K": 24.5}, "isochoric_specific_heat_at_298_K_J_per_g_K": 0.322, "mean_on_site_force_constant_N_per_m": {"Gd": 243, "Y": 225, "O": 153}, "rms_displacement_along_one_axis_at_298_K_Å": {"Gd": 0.063, "Y": 0.066, "O": 0.077}, "rms_displacement_along_one_axis_at_0_K_Å": {"Gd": 0.03, "Y": 0.035, "O": 0.055}, "rms_displacement_by_axis_at_298_K_Å": {"Gd": {"a": 0.063, "b": 0.063, "c": 0.063}, "Y": {"a": 0.065, "b": 0.066, "c": 0.066}, "O": {"a": 0.077, "b": 0.077, "c": 0.077}}}, "ground_state": {"method": "r²SCAN", "program": "dft", "energy_above_hull_meV_per_atom": 0, "magnetic_order": "ferrimagnetic"}, "notes_on_the_results": {"notes": ["The zone's boundary is listed only where a wave doubles the cell. The softest mode there has 75% of its kinetic energy on Gd, 13% on Y and 11% on O, and moves the atoms mostly along a. Gd moves furthest."]}, "run_times": {"this_property": ["r²SCAN single point, 547 runs (spin-polarised): from 44 s (40 atoms, 32 k-points) to 5.5 min (80 atoms, 16 k-points) on 16 vCPUs, summing to 21 h.", "PBEsol single point, 2 runs (40 atoms, spin-polarised): 24 s (24 k-points) and 44 s (4×4×4 k-mesh) on 16 vCPUs (AMD EPYC).", "PBEsol relaxation (40 atoms, 24 k-points, spin-polarised, 6 steps): 35 s on 16 vCPUs (AMD EPYC).", "PBEsol single point with band energies, 2 runs (40 atoms, 4×4×4 k-mesh, spin-polarised): 69 s (bands at 15 k-points) and 2.3 min (bands at 69 k-points) on 16 vCPUs (AMD EPYC).", "PBEsol DFPT permittivity and Born charges with their ground state (40 atoms, 24 k-points, further k-points of its own for the field's response, spin-polarised): 2.4 min on 16 vCPUs (AMD EPYC).", "phonopy, phonon spectrum and thermal properties from given force constants (40 atoms): 28 s on 4 vCPUs (Intel Xeon).", "phonopy, phonon density of states from given force constants (40 atoms): 4 s on 4 vCPUs (Intel Xeon).", "phonopy, phonon dispersion from given force constants (40 atoms): 2 s on 4 vCPUs (Intel Xeon).", "Together these used 333 vCPU-hours."]}}